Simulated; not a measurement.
{"material": "R-3m Sb₂Te₃(0001) on P-3m1 GeSb₄Te₇(0001)", "family": "junctions of semiconductors and insulators", "design": {"substrate": "GeSb4Te7", "film": "Sb2Te3", "fit": 1}, "method": "Our DFT code. r²SCAN+rVV10 with PAW at 480 eV and a dipole correction, on two stoichiometric slabs that meet at one interface, in vacuum. A metal's slab is about 12 Å thick, and another's about 18 to 22 Å, or less in the densest crystals. The learned potential PET-MAD, with D3, thins the strained film, relaxes each slab's far face, and searches the placings of a few stored endings. It moves a magnetic metal, and some other magnets, only as a whole, and those thin as a usual metal does. For up to three pairs of endings, DFT then relaxes up to 6 Å on each side of the interface, with the rest of the film rigid, and the same atoms of each slab alone. The values are those of the pair with the highest work of separation less the cost of its two cuts, which is the potential's less what the bare slabs gain in DFT. Band edges are the unstrained bulk crystals' in HSE06, plus spin–orbit shifts from r²SCAN in VASP where an element is as heavy as Cu (in a magnet, only with Se, Br, Te or I). They are lined up by the atoms' potentials in each slab's middle, and followed to the interface along any field there. Where a metal's carriers enter r²SCAN's own bands, they are read just behind the relaxed atoms. The crystals were relaxed once beforehand in VASP's r²SCAN+rVV10, and PET-MAD ranked their faces.", "check_against_measurements": {"summary": "The valence offsets were compared with published measurements on 103 pairs, whatever face was measured, and the conduction offsets on 40, many of them derived from measured gaps. They were 0.91 and 0.93 eV off (root mean square). Half of the valence offsets were within 0.38 eV, but 19 missed by over 1 eV, and the worst by 3.9 eV. Sorted afterwards, those with a face that is said to be made neutral by a partly filled plane, or with a warning of a field, did no better than predicting no change, and those with a gap of over 6 eV were about 1.2 eV off. The work and the dipole are unchecked. About a fifth of the library was added after this comparison: most of its magnets, ordered alloys and semimetals, every crystal of over 24 atoms, and those with Pr, Nd or a noble gas.", "properties": {"valence offset": {"bar": "missed, with a mean error in a change of 0.92 eV, against a bar of 0.35 and 1.76 for predicting no change", "least_change_taken_as_resolved": "0.95 eV"}, "conduction offset": {"bar": "missed, with a mean error in a change of 0.70 eV, against a bar of 0.35 and 1.42 for predicting no change", "least_change_taken_as_resolved": "0.95 eV"}}}, "known_limit": "Our DFT code often warns that a k-mesh, which is shifted off Γ, lacks the crystal's symmetry. For 107 bulk crystals with that warning, the HSE06 gaps were within 0.1 eV of VASP's. Its effect on the slabs is untested.", "no_result": "The band edges of bulk GeSb₄Te₇ couldn't be calculated, so no DFT was run on the interface. The electrons did not reach self-consistency.", "run_times": ["structure search with the learned potential PET-MAD and D3 (27 atoms): 78 s on 16 vCPUs (AMD EPYC).", "r²SCAN+rVV10 potentials and edges of a bulk crystal in our DFT code, 2 runs (5 to 12 atoms): 5 to 17 s each on 16 vCPUs (AMD EPYC).", "HSE06 band edges of a bulk crystal in our DFT code, 2 runs (5 to 12 atoms): 10 to 36 s each on 16 vCPUs (AMD EPYC)."]}